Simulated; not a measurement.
{"series": "Thermal ALD on Mo₃Si(110) with SiCl4 and then H2", "what_changes": "the metal's precursor", "about": "These values are gathered from the members' own records, and the series may have further members that aren't given here. A pair of members is compared in the methods that have both. The methods disagree on it if two put it in opposite orders, each by more than any stated margin, and it's otherwise too close to tell if one is within that margin. Signs are counted likewise. A percentage is null where the mean size is within the margin. Agreement between methods doesn't show that they're right.", "quantities": [{"quantity": "the lowest temperature at which the film grows, limited or not, in K", "methods_and_checks": ["Our own mean-field simulations of thermal ALD on one face of the film, every 25 °C from 50 to 650 °C, with rate constants from plane-wave DFT: rev-vdW-DF2's structures and vibrations, and each functional's single points. Doses are 10 Pa of the precursor for 2 s and 100 Pa of each co-reactant for 10 s. optB88-vdW is close kin to rev-vdW-DF2, and RPBE has no dispersion, which can give a molecule a false barrier to landing. The model has only the film's own surface and buries free carbon only where a quantity says so, so it can miss the decomposition that ends a real window. It assumes that by-products never return, so that an uphill cycle can run, that a dose of Si or B limits itself, and that just one layer of a compound film can react in a cycle, and mixes freely. It also assumes that H and a co-reactant's own species don't crowd the precursor's, though in DFT's layers they do. Many windows rest on that, so a note gives rev-vdW-DF2's value with shared crowding where it differs. Each cycle has its own list of steps, whose choice can change a carbon-bearing precursor's growth hundreds of times, and decide whether there is any. A full layer can jam, since a step's products need their whole size in it, which can give a false lack of growth. Growth can be very sensitive to those sizes: making one residue 7% smaller cut one cycle's a hundredfold, and giving fragments that differ only in H their own sizes, in place of one, moved some onsets by over 200 K, in several functionals alike. Growth counts as the film's where it's near its composition, the precursor doesn't go on depositing with its residues, and no one foreign solid stays favoured, with over one atom a nm² of its foreign elements on the face, through all the doses (in unlimited growth, the precursor's) of the last cycle, or of most of the last ones where they swing. One usually is after some dose, so a real film may be impure. Growth doesn't count as self-limited where a longer dose of the precursor, or of a co-reactant with Al or Zn, was found to raise the deposit steeply, to several layers. All four functionals put every checked deposition from a halide, a carbonyl or RuO4 too far uphill, by about half of its enthalpy's mean size, so a lack of growth, or etching, may be false even where they agree. This model missed our pass mark against published processes (70% of each outcome right, and temperatures within 50 K, better than guessing their median and 75% in order). So did an earlier version, whose cases guided its changes. It ran at its own doses, on flat faces, and is fitted to no case, but wasn't built blind to any. Growth counted, self-limited or not, at any temperature that the paper tried, unless one foreign solid stayed favoured. The figures are rev-vdW-DF2's. Its new cases are too few for a pass. Of 6 processes that grew the metal, it grew it in 3, but all of those are just old cases with one more dose. In 6 that grew an oxide or a nitride, it grew no metal, but nothing else either. For 7 precursors, its temperatures of decomposition were a mean 219 K from the published ones (42% of the absolute temperature; +162 K with its sign), or 120 K (23%; +40 K) if their carbon can become graphite, against 85 K for guessing their median. Many of the published ones are only upper bounds, and one is disputed. On the old cases, which are no test of the changes, it grew the metal in 19 of the 24 that did (RPBE in 4, and rev-vdW-DF2 in 2 if every adsorbate crowds every other), and wrongly in 3 of the 11 that didn't. It was off by 78 K (16%; +58 K) in 18 lowest reported temperatures of growth, against 47 K for guessing, and by 267 K (50%; +255 K) in 8 of decomposition, or 126 K (24%; +37 K) with graphite, against 86 K. Temperatures outside 50 to 650 °C count as those ends, and without graphite 9 of the 15 precursors didn't decompose below 650 °C. Most of the processes that grew the metal burn the ligands of Ru, Rh or Ir, and none confirms the model's growth from a chloride, or of a silicide or an aluminide. The model also missed our pass mark on published processes for Co, Cu, Ni, Pt, W and four nitrides, with no silicide or aluminide among them. They were listed beforehand, but the model was then changed after runs on closely related cycles, and a few weren't calculated. In rev-vdW-DF2 it grew the metal in 13 of 15 that did (7 if every adsorbate crowds every other, and 4 in RPBE), though two of those were only a Cu precursor's own decomposition. The count stayed at 13 until more of nitrogen's steps were added, which made it 14, but that came after these results had been seen, so the gain is no test. It grew the metal in just 2 of 12 more that had been set aside as poorer tests. It grew a conducting nitride in 2 of 10 that did, and only from 450 °C. Of 28 that gave an oxide, another nitride or nothing, it wrongly grew the conductor in 11 (4 with that crowding), and nothing in 14. With O₂ or O₃ as the only co-reactant, all 12 processes of Co, Cu, Ni and W really gave oxides, but it gave the metal in 7. It was off by a mean 122 K (23% of the absolute temperature; +89 K with its sign) in 11 lowest reported temperatures of growth, most of all on the nitrides, against 79 K for guessing their median. In 11 temperatures of decomposition, many only bounds and none on Cu or Ni, it was off by 264 K (51%; +264 K), or 135 K (26%; +84 K) with graphite, against 66 K. Those figures count as 650 °C the 2 that didn't grow below that, and the 7 that didn't decompose (1 with graphite)."], "members": [{"member": "Mo((CH3)3CN)2(N(CH3)2)2", "note": "None up to 923 K in rev-vdW-DF2, r²SCAN+rVV10, optB88-vdW and RPBE. Any metal from the precursor by itself grows at this compound face's rates, though it would soon cover the face, so such growth may be false. The precursor's carbon has no sink in the model's main runs, so any that stays shuts the face, and limits the growth by assumption. A lack of deposition by the precursor alone, or a window's upper end, is therefore no sign that it's stable. In the other limit, if its carbon can also become graphite with no barrier, which may be too easy, the precursor alone first goes on depositing at 250 °C in rev-vdW-DF2. Only bare C atoms and chains become graphite, so any other fragments can jam the face, and delay that by over 100 K. Near or below the simulated amounts of N*, DFT's layers rebuild the face or react, so their saturation is unsure, and a real face may go on reacting."}, {"member": "Mo(C6H6)2", "note": "None up to 923 K in rev-vdW-DF2 and RPBE. The cycles already deposit from 673 K in rev-vdW-DF2 (solid C) and 648 K in optB88-vdW (solid C), and only the favouring of that solid keeps this from counting. How much of it would form wasn't calculated. The precursor's carbon has no sink in the model's main runs, so any that stays shuts the face, and limits the growth by assumption. A lack of deposition by the precursor alone, or a window's upper end, is therefore no sign that it's stable. In the other limit, if its carbon can also become graphite with no barrier, which may be too easy, the precursor alone first goes on depositing at 300 °C in rev-vdW-DF2. Only bare C atoms and chains become graphite, so any other fragments can jam the face, and delay that by over 100 K. ", "r²SCAN+rVV10": 773.0, "optB88-vdW": 698.0}, {"member": "Mo(CO)6", "note": "None up to 923 K in rev-vdW-DF2, r²SCAN+rVV10, optB88-vdW and RPBE. Any metal from the precursor by itself grows at this compound face's rates, though it would soon cover the face, so such growth may be false. The precursor's carbon has no sink in the model's main runs, so any that stays shuts the face, and limits the growth by assumption. A lack of deposition by the precursor alone, or a window's upper end, is therefore no sign that it's stable. In the other limit, if its carbon can also become graphite with no barrier, which may be too easy, the precursor alone still stops up to 650 °C in rev-vdW-DF2. Other residues, or fragments that don't reach bare C, can still shut the face, so that is no sign of stability either. "}, {"member": "Mo(N(CH3)2)4", "note": "None up to 923 K in rev-vdW-DF2, r²SCAN+rVV10, optB88-vdW and RPBE. The cycles already deposit from 448 K in optB88-vdW (solid C), and only the favouring of that solid keeps this from counting. How much of it would form wasn't calculated. Any metal from the precursor by itself grows at this compound face's rates, though it would soon cover the face, so such growth may be false. The precursor's carbon has no sink in the model's main runs, so any that stays shuts the face, and limits the growth by assumption. A lack of deposition by the precursor alone, or a window's upper end, is therefore no sign that it's stable. In the other limit, if its carbon can also become graphite with no barrier, which may be too easy, the precursor alone first goes on depositing at 100 °C in rev-vdW-DF2. Only bare C atoms and chains become graphite, so any other fragments can jam the face, and delay that by over 100 K. Growth counts as self-limited at 225 and 375 to 525 °C in rev-vdW-DF2; 300 and 450 to 625 °C in r²SCAN+rVV10; 150 and 275 to 450 °C in optB88-vdW, though it's unlimited at a lower temperature. Only thresholds tell the two apart, so it may still rise in step with the dose. Near or below the simulated amounts of N*, DFT's layers rebuild the face or react, so their saturation is unsure, and a real face may go on reacting."}, {"member": "Mo(PF3)6", "note": "None up to 923 K in rev-vdW-DF2, r²SCAN+rVV10, optB88-vdW and RPBE. "}, {"member": "MoBr4", "note": "None up to 923 K in RPBE. With shared crowding, none. At 250 °C rev-vdW-DF2 favours solid MoBr2 after MoBr4, by 0.14 eV an atom; and MoBr2 after SiCl4, by 0.05 eV an atom. The model keeps such atoms on top, for another dose to remove, so a real film may be less pure, or that solid. Any metal from the precursor by itself grows at this compound face's rates, though it would soon cover the face, so such growth may be false. MoBr3 leaves as fast as its vapour pressure in the model allows at 400 °C in r²SCAN+rVV10. That rate is an upper bound, and the pressure can be several powers of ten off, so any etching, onset or end of growth there is unsure. Up to 400 °C the film is etched as MoBr3 in only some functionals (400 °C in RPBE), so that may be their error. At 400 °C that gas's vapour pressure is about 1e-4 Pa in rev-vdW-DF2, 1e-5 Pa in r²SCAN+rVV10, 1e-4 Pa in optB88-vdW and 1e8 Pa in RPBE. In rev-vdW-DF2 at 200 to 300 °C a dose converts or removes nearly all of the main solid in the one layer within reach, so with a deeper reach it might go on.", "rev-vdW-DF2": 473.0, "r²SCAN+rVV10": 473.0, "optB88-vdW": 523.0}, {"member": "MoCl4", "note": "None up to 923 K in RPBE. With shared crowding, none. At 150 °C rev-vdW-DF2 favours solid MoCl2 after MoCl4, by 0.07 eV an atom; and MoCl2 after SiCl4, by 0.03 eV an atom. The model keeps such atoms on top, for another dose to remove, so a real film may be less pure, or that solid. Up to 400 °C the film is etched as MoCl3 in only some functionals (350 to 400 °C in RPBE), so that may be their error. At 350 °C that gas's vapour pressure is about 1e-5 Pa in rev-vdW-DF2, 1e-5 Pa in r²SCAN+rVV10, 1e-6 Pa in optB88-vdW and 1e8 Pa in RPBE. In rev-vdW-DF2 at 150 to 200 °C a dose converts or removes nearly all of the main solid in the one layer within reach, so with a deeper reach it might go on.", "rev-vdW-DF2": 398.0, "r²SCAN+rVV10": 423.0, "optB88-vdW": 448.0}, {"member": "MoCl5", "note": "None up to 923 K in rev-vdW-DF2, r²SCAN+rVV10, optB88-vdW and RPBE. MoCl4 leaves as fast as its vapour pressure in the model allows at 50 °C in optB88-vdW. That rate is an upper bound, and the pressure can be several powers of ten off, so any etching, onset or end of growth there is unsure. In rev-vdW-DF2 at 400 °C a dose converts or removes nearly all of the main solid in the one layer within reach, so with a deeper reach it might go on."}, {"member": "MoF5", "note": "None up to 923 K in rev-vdW-DF2, r²SCAN+rVV10, optB88-vdW and RPBE. That rate is an upper bound, and the pressure can be several powers of ten off, so any etching, onset or end of growth there is unsure. Up to 400 °C the film is etched as MoF4 in only some functionals (300 to 400 °C in RPBE), so that may be their error. Near or below the simulated amounts of F*, DFT's layers rebuild the face or react, so their saturation is unsure, and a real face may go on reacting."}, {"member": "MoF6", "note": "None up to 923 K in rev-vdW-DF2, r²SCAN+rVV10, optB88-vdW and RPBE. Near or below the simulated amounts of F*, DFT's layers rebuild the face or react, so their saturation is unsure, and a real face may go on reacting."}, {"member": "MoH2Cp2", "note": "None up to 923 K in rev-vdW-DF2, r²SCAN+rVV10, optB88-vdW and RPBE. The cycles already deposit from 798 K in r²SCAN+rVV10 (solid C), and only the favouring of that solid keeps this from counting. How much of it would form wasn't calculated. Any metal from the precursor by itself grows at this compound face's rates, though it would soon cover the face, so such growth may be false. The precursor's carbon has no sink in the model's main runs, so any that stays shuts the face, and limits the growth by assumption. A lack of deposition by the precursor alone, or a window's upper end, is therefore no sign that it's stable. In the other limit, if its carbon can also become graphite with no barrier, which may be too easy, the precursor alone first goes on depositing at 500 °C in rev-vdW-DF2. Only bare C atoms and chains become graphite, so any other fragments can jam the face, and delay that by over 100 K. "}, {"member": "MoI4", "note": "None up to 923 K in rev-vdW-DF2, r²SCAN+rVV10, optB88-vdW and RPBE. The cycles already deposit from 473 K in rev-vdW-DF2 (solid MoI2) and 473 K in r²SCAN+rVV10 (solid MoI2), and only the favouring of that solid keeps this from counting. How much of it would form wasn't calculated. Any metal from the precursor by itself grows at this compound face's rates, though it would soon cover the face, so such growth may be false. MoI3 leaves as fast as its vapour pressure in the model allows at 425 to 450 °C in r²SCAN+rVV10. That rate is an upper bound, and the pressure can be several powers of ten off, so any etching, onset or end of growth there is unsure. In rev-vdW-DF2 MoI4's dose is over 10,000 times its vapour pressure at 50 to 75 °C, so it would probably just condense there. The model doesn't let it, so any growth there may be false."}, {"member": "MoO2Br2", "note": "None up to 923 K in rev-vdW-DF2, optB88-vdW and RPBE. The cycles already deposit from 523 K in rev-vdW-DF2 (solid SiO2), 548 K in r²SCAN+rVV10 (solid SiO2) and 573 K in optB88-vdW (solid SiO2), and only the favouring of that solid keeps this from counting. How much of it would form wasn't calculated. SiO leaves as fast as its vapour pressure in the model allows at 550 to 650 °C in rev-vdW-DF2; 575 to 650 °C in optB88-vdW; 425 °C in RPBE. That rate is an upper bound, and the pressure can be several powers of ten off, so any etching, onset or end of growth there is unsure. In rev-vdW-DF2 at 300 to 400 °C a dose converts or removes nearly all of the main solid in the one layer within reach, so with a deeper reach it might go on. Near or below the simulated amounts of O*, DFT's layers rebuild the face or react, so their saturation is unsure, and a real face may go on reacting.", "r²SCAN+rVV10": 798.0}, {"member": "MoO2Cl2", "note": "None up to 923 K in rev-vdW-DF2, optB88-vdW and RPBE. The cycles already deposit from 498 K in rev-vdW-DF2 (solid SiO2) and 698 K in r²SCAN+rVV10 (solid SiO2), and only the favouring of that solid keeps this from counting. How much of it would form wasn't calculated. SiO leaves as fast as its vapour pressure in the model allows at 550 to 650 °C in rev-vdW-DF2; 575 to 650 °C in optB88-vdW; 425 °C in RPBE. That rate is an upper bound, and the pressure can be several powers of ten off, so any etching, onset or end of growth there is unsure. At 325 °C in optB88-vdW the cycles don't settle, but swing, and their mean is given. Such swings need the model's uniform layer, and may not be real. Up to 400 °C the film is etched as MoOCl3 in only some functionals (400 °C in optB88-vdW), so that may be their error. In rev-vdW-DF2 at 325 °C a dose converts or removes nearly all of the main solid in the one layer within reach, so with a deeper reach it might go on. Near or below the simulated amounts of O*, DFT's layers rebuild the face or react, so their saturation is unsure, and a real face may go on reacting.", "r²SCAN+rVV10": 798.0}, {"member": "MoOCl4", "note": "None up to 923 K in rev-vdW-DF2, r²SCAN+rVV10, optB88-vdW and RPBE. At 350 to 400 °C in r²SCAN+rVV10 the cycles don't settle, but swing, and their mean is given. Such swings need the model's uniform layer, and may not be real. In rev-vdW-DF2 at 325 to 400 °C a dose converts or removes nearly all of the main solid in the one layer within reach, so with a deeper reach it might go on. Near or below the simulated amounts of O*, DFT's layers rebuild the face or react, so their saturation is unsure, and a real face may go on reacting."}], "agreement": {"margin": 25.0, "all methods": {"on_each_member's_sign": {"agree": 3, "disagree": 0}, "on_each_pair's_order": {"agree": 3, "disagree": 0}}, "optB88-vdW against r²SCAN+rVV10": {"on_each_member's_sign": {"agree": 3, "disagree": 0}, "on_each_pair's_order": {"agree": 3, "disagree": 0}, "mean_difference": 0.0, "mean_absolute_difference_as_percent_of_the_mean_size": 9.0, "mean_absolute_difference_in_changes_between_members_as_percent_of_their_mean_size": 35.7}, "rev-vdW-DF2 against r²SCAN+rVV10": {"on_each_member's_sign": {"agree": 2, "disagree": 0}, "on_each_pair's_order": {"agree": 1, "disagree": 0}, "mean_difference": -12.5, "mean_absolute_difference_as_percent_of_the_mean_size": 2.8, "mean_absolute_difference_in_changes_between_members_as_percent_of_their_mean_size": 50.0}}}, {"quantity": "the lowest temperature at which the precursor by itself goes on depositing its metal, or a carbide, nitride, oxide or phosphide of it, in K", "methods_and_checks": ["Our own mean-field simulations of thermal ALD on one face of the film, every 25 °C from 50 to 650 °C, with rate constants from plane-wave DFT: rev-vdW-DF2's structures and vibrations, and each functional's single points. Doses are 10 Pa of the precursor for 2 s and 100 Pa of each co-reactant for 10 s. optB88-vdW is close kin to rev-vdW-DF2, and RPBE has no dispersion, which can give a molecule a false barrier to landing. The model has only the film's own surface and buries free carbon only where a quantity says so, so it can miss the decomposition that ends a real window. It assumes that by-products never return, so that an uphill cycle can run, that a dose of Si or B limits itself, and that just one layer of a compound film can react in a cycle, and mixes freely. It also assumes that H and a co-reactant's own species don't crowd the precursor's, though in DFT's layers they do. Many windows rest on that, so a note gives rev-vdW-DF2's value with shared crowding where it differs. Each cycle has its own list of steps, whose choice can change a carbon-bearing precursor's growth hundreds of times, and decide whether there is any. A full layer can jam, since a step's products need their whole size in it, which can give a false lack of growth. Growth can be very sensitive to those sizes: making one residue 7% smaller cut one cycle's a hundredfold, and giving fragments that differ only in H their own sizes, in place of one, moved some onsets by over 200 K, in several functionals alike. Growth counts as the film's where it's near its composition, the precursor doesn't go on depositing with its residues, and no one foreign solid stays favoured, with over one atom a nm² of its foreign elements on the face, through all the doses (in unlimited growth, the precursor's) of the last cycle, or of most of the last ones where they swing. One usually is after some dose, so a real film may be impure. Growth doesn't count as self-limited where a longer dose of the precursor, or of a co-reactant with Al or Zn, was found to raise the deposit steeply, to several layers. All four functionals put every checked deposition from a halide, a carbonyl or RuO4 too far uphill, by about half of its enthalpy's mean size, so a lack of growth, or etching, may be false even where they agree. This model missed our pass mark against published processes (70% of each outcome right, and temperatures within 50 K, better than guessing their median and 75% in order). So did an earlier version, whose cases guided its changes. It ran at its own doses, on flat faces, and is fitted to no case, but wasn't built blind to any. Growth counted, self-limited or not, at any temperature that the paper tried, unless one foreign solid stayed favoured. The figures are rev-vdW-DF2's. Its new cases are too few for a pass. Of 6 processes that grew the metal, it grew it in 3, but all of those are just old cases with one more dose. In 6 that grew an oxide or a nitride, it grew no metal, but nothing else either. For 7 precursors, its temperatures of decomposition were a mean 219 K from the published ones (42% of the absolute temperature; +162 K with its sign), or 120 K (23%; +40 K) if their carbon can become graphite, against 85 K for guessing their median. Many of the published ones are only upper bounds, and one is disputed. On the old cases, which are no test of the changes, it grew the metal in 19 of the 24 that did (RPBE in 4, and rev-vdW-DF2 in 2 if every adsorbate crowds every other), and wrongly in 3 of the 11 that didn't. It was off by 78 K (16%; +58 K) in 18 lowest reported temperatures of growth, against 47 K for guessing, and by 267 K (50%; +255 K) in 8 of decomposition, or 126 K (24%; +37 K) with graphite, against 86 K. Temperatures outside 50 to 650 °C count as those ends, and without graphite 9 of the 15 precursors didn't decompose below 650 °C. Most of the processes that grew the metal burn the ligands of Ru, Rh or Ir, and none confirms the model's growth from a chloride, or of a silicide or an aluminide. The model also missed our pass mark on published processes for Co, Cu, Ni, Pt, W and four nitrides, with no silicide or aluminide among them. They were listed beforehand, but the model was then changed after runs on closely related cycles, and a few weren't calculated. In rev-vdW-DF2 it grew the metal in 13 of 15 that did (7 if every adsorbate crowds every other, and 4 in RPBE), though two of those were only a Cu precursor's own decomposition. The count stayed at 13 until more of nitrogen's steps were added, which made it 14, but that came after these results had been seen, so the gain is no test. It grew the metal in just 2 of 12 more that had been set aside as poorer tests. It grew a conducting nitride in 2 of 10 that did, and only from 450 °C. Of 28 that gave an oxide, another nitride or nothing, it wrongly grew the conductor in 11 (4 with that crowding), and nothing in 14. With O₂ or O₃ as the only co-reactant, all 12 processes of Co, Cu, Ni and W really gave oxides, but it gave the metal in 7. It was off by a mean 122 K (23% of the absolute temperature; +89 K with its sign) in 11 lowest reported temperatures of growth, most of all on the nitrides, against 79 K for guessing their median. In 11 temperatures of decomposition, many only bounds and none on Cu or Ni, it was off by 264 K (51%; +264 K), or 135 K (26%; +84 K) with graphite, against 66 K. Those figures count as 650 °C the 2 that didn't grow below that, and the 7 that didn't decompose (1 with graphite)."], "members": [{"member": "Mo((CH3)3CN)2(N(CH3)2)2", "note": "No temperature can be given in RPBE. With shared crowding, 523 K. Any metal from the precursor by itself grows at this compound face's rates, though it would soon cover the face, so such growth may be false. The precursor's carbon has no sink in the model's main runs, so any that stays shuts the face, and limits the growth by assumption. A lack of deposition by the precursor alone, or a window's upper end, is therefore no sign that it's stable. In the other limit, if its carbon can also become graphite with no barrier, which may be too easy, the precursor alone first goes on depositing at 250 °C in rev-vdW-DF2. Only bare C atoms and chains become graphite, so any other fragments can jam the face, and delay that by over 100 K. Near or below the simulated amounts of N*, DFT's layers rebuild the face or react, so their saturation is unsure, and a real face may go on reacting.", "rev-vdW-DF2": 548.0, "r²SCAN+rVV10": 623.0, "optB88-vdW": 573.0}, {"member": "Mo(C6H6)2", "note": "No temperature can be given in rev-vdW-DF2, r²SCAN+rVV10, optB88-vdW and RPBE. The precursor's carbon has no sink in the model's main runs, so any that stays shuts the face, and limits the growth by assumption. A lack of deposition by the precursor alone, or a window's upper end, is therefore no sign that it's stable. In the other limit, if its carbon can also become graphite with no barrier, which may be too easy, the precursor alone first goes on depositing at 300 °C in rev-vdW-DF2. Only bare C atoms and chains become graphite, so any other fragments can jam the face, and delay that by over 100 K."}, {"member": "Mo(CO)6", "note": "No temperature can be given in rev-vdW-DF2, r²SCAN+rVV10 and RPBE. Any metal from the precursor by itself grows at this compound face's rates, though it would soon cover the face, so such growth may be false. The precursor's carbon has no sink in the model's main runs, so any that stays shuts the face, and limits the growth by assumption. A lack of deposition by the precursor alone, or a window's upper end, is therefore no sign that it's stable. In the other limit, if its carbon can also become graphite with no barrier, which may be too easy, the precursor alone still stops up to 650 °C in rev-vdW-DF2. Other residues, or fragments that don't reach bare C, can still shut the face, so that is no sign of stability either.", "optB88-vdW": 873.0}, {"member": "Mo(N(CH3)2)4", "note": "No temperature can be given in RPBE. Any metal from the precursor by itself grows at this compound face's rates, though it would soon cover the face, so such growth may be false. The precursor's carbon has no sink in the model's main runs, so any that stays shuts the face, and limits the growth by assumption. A lack of deposition by the precursor alone, or a window's upper end, is therefore no sign that it's stable. In the other limit, if its carbon can also become graphite with no barrier, which may be too easy, the precursor alone first goes on depositing at 100 °C in rev-vdW-DF2. Only bare C atoms and chains become graphite, so any other fragments can jam the face, and delay that by over 100 K. Near or below the simulated amounts of N*, DFT's layers rebuild the face or react, so their saturation is unsure, and a real face may go on reacting.", "rev-vdW-DF2": 398.0, "r²SCAN+rVV10": 473.0, "optB88-vdW": 448.0}, {"member": "Mo(PF3)6", "note": "None up to 923 K in rev-vdW-DF2, r²SCAN+rVV10, optB88-vdW and RPBE."}, {"member": "MoBr4", "note": "None up to 923 K in r²SCAN+rVV10 and RPBE. Any metal from the precursor by itself grows at this compound face's rates, though it would soon cover the face, so such growth may be false. MoBr3 leaves as fast as its vapour pressure in the model allows at 400 °C in r²SCAN+rVV10. That rate is an upper bound, and the pressure can be several powers of ten off, so any etching, onset or end of growth there is unsure.", "rev-vdW-DF2": 648.0, "optB88-vdW": 698.0}, {"member": "MoCl4", "note": "None up to 923 K in rev-vdW-DF2, r²SCAN+rVV10, optB88-vdW and RPBE."}, {"member": "MoCl5", "note": "None up to 923 K in rev-vdW-DF2, r²SCAN+rVV10, optB88-vdW and RPBE."}, {"member": "MoF5", "note": "None up to 923 K in rev-vdW-DF2, r²SCAN+rVV10, optB88-vdW and RPBE. MoF4 leaves as fast as its vapour pressure in the model allows at 100 °C in rev-vdW-DF2; 150 °C in optB88-vdW. That rate is an upper bound, and the pressure can be several powers of ten off, so any etching, onset or end of growth there is unsure. Near or below the simulated amounts of F*, DFT's layers rebuild the face or react, so their saturation is unsure, and a real face may go on reacting."}, {"member": "MoF6", "note": "None up to 923 K in rev-vdW-DF2, r²SCAN+rVV10, optB88-vdW and RPBE. Near or below the simulated amounts of F*, DFT's layers rebuild the face or react, so their saturation is unsure, and a real face may go on reacting."}, {"member": "MoH2Cp2", "note": "No temperature can be given in rev-vdW-DF2, r²SCAN+rVV10 and RPBE. With shared crowding, 773 K. Any metal from the precursor by itself grows at this compound face's rates, though it would soon cover the face, so such growth may be false. The precursor's carbon has no sink in the model's main runs, so any that stays shuts the face, and limits the growth by assumption. A lack of deposition by the precursor alone, or a window's upper end, is therefore no sign that it's stable. In the other limit, if its carbon can also become graphite with no barrier, which may be too easy, the precursor alone first goes on depositing at 500 °C in rev-vdW-DF2. Only bare C atoms and chains become graphite, so any other fragments can jam the face, and delay that by over 100 K.", "optB88-vdW": 873.0}, {"member": "MoI4", "note": "Any metal from the precursor by itself grows at this compound face's rates, though it would soon cover the face, so such growth may be false. MoI3 leaves as fast as its vapour pressure in the model allows at 425 to 450 °C in r²SCAN+rVV10. That rate is an upper bound, and the pressure can be several powers of ten off, so any etching, onset or end of growth there is unsure. In rev-vdW-DF2 MoI4's dose is over 10,000 times its vapour pressure at 50 to 75 °C, so it would probably just condense there. The model doesn't let it, so any growth there may be false.", "rev-vdW-DF2": 423.0, "r²SCAN+rVV10": 498.0, "optB88-vdW": 448.0, "RPBE": 398.0}, {"member": "MoO2Br2", "note": "None up to 923 K in rev-vdW-DF2, r²SCAN+rVV10, optB88-vdW and RPBE. SiO leaves as fast as its vapour pressure in the model allows at 550 °C in rev-vdW-DF2; 425 °C in RPBE. That rate is an upper bound, and the pressure can be several powers of ten off, so any etching, onset or end of growth there is unsure. Near or below the simulated amounts of O*, DFT's layers rebuild the face or react, so their saturation is unsure, and a real face may go on reacting."}, {"member": "MoO2Cl2", "note": "None up to 923 K in rev-vdW-DF2, r²SCAN+rVV10, optB88-vdW and RPBE. SiO leaves as fast as its vapour pressure in the model allows at 550 °C in rev-vdW-DF2; 425 °C in RPBE. That rate is an upper bound, and the pressure can be several powers of ten off, so any etching, onset or end of growth there is unsure. Near or below the simulated amounts of O*, DFT's layers rebuild the face or react, so their saturation is unsure, and a real face may go on reacting."}, {"member": "MoOCl4", "note": "None up to 923 K in rev-vdW-DF2, r²SCAN+rVV10, optB88-vdW and RPBE. Near or below the simulated amounts of O*, DFT's layers rebuild the face or react, so their saturation is unsure, and a real face may go on reacting."}], "agreement": {"margin": 25.0, "all methods but RPBE": {"on_each_member's_sign": {"agree": 4, "disagree": 0}, "on_each_pair's_order": {"agree": 5, "disagree": 0, "too_close_to_tell": 1}}, "all methods": {"on_each_member's_sign": {"agree": 4, "disagree": 0}, "on_each_pair's_order": {"agree": 5, "disagree": 0, "too_close_to_tell": 1}}, "rev-vdW-DF2 against optB88-vdW": {"on_each_member's_sign": {"agree": 4, "disagree": 0}, "on_each_pair's_order": {"agree": 5, "disagree": 0, "too_close_to_tell": 1}, "mean_difference": -37.5, "mean_absolute_difference_as_percent_of_the_mean_size": 6.9, "mean_absolute_difference_in_changes_between_members_as_percent_of_their_mean_size": 11.4}, "r²SCAN+rVV10 against optB88-vdW": {"on_each_member's_sign": {"agree": 3, "disagree": 0}, "on_each_pair's_order": {"agree": 2, "disagree": 0, "too_close_to_tell": 1}, "mean_difference": 41.7, "mean_absolute_difference_as_percent_of_the_mean_size": 8.5, "mean_absolute_difference_in_changes_between_members_as_percent_of_their_mean_size": 20.0}}}, {"quantity": "the lowest temperature at which one dose of the precursor by itself leaves a C atom a nm² in broken ligands, in K", "methods_and_checks": ["Our own mean-field simulations of thermal ALD on one face of the film, every 25 °C from 50 to 650 °C, with rate constants from plane-wave DFT: rev-vdW-DF2's structures and vibrations, and each functional's single points. Doses are 10 Pa of the precursor for 2 s and 100 Pa of each co-reactant for 10 s. optB88-vdW is close kin to rev-vdW-DF2, and RPBE has no dispersion, which can give a molecule a false barrier to landing. The model has only the film's own surface and buries free carbon only where a quantity says so, so it can miss the decomposition that ends a real window. It assumes that by-products never return, so that an uphill cycle can run, that a dose of Si or B limits itself, and that just one layer of a compound film can react in a cycle, and mixes freely. It also assumes that H and a co-reactant's own species don't crowd the precursor's, though in DFT's layers they do. Many windows rest on that, so a note gives rev-vdW-DF2's value with shared crowding where it differs. Each cycle has its own list of steps, whose choice can change a carbon-bearing precursor's growth hundreds of times, and decide whether there is any. A full layer can jam, since a step's products need their whole size in it, which can give a false lack of growth. Growth can be very sensitive to those sizes: making one residue 7% smaller cut one cycle's a hundredfold, and giving fragments that differ only in H their own sizes, in place of one, moved some onsets by over 200 K, in several functionals alike. Growth counts as the film's where it's near its composition, the precursor doesn't go on depositing with its residues, and no one foreign solid stays favoured, with over one atom a nm² of its foreign elements on the face, through all the doses (in unlimited growth, the precursor's) of the last cycle, or of most of the last ones where they swing. One usually is after some dose, so a real film may be impure. Growth doesn't count as self-limited where a longer dose of the precursor, or of a co-reactant with Al or Zn, was found to raise the deposit steeply, to several layers. All four functionals put every checked deposition from a halide, a carbonyl or RuO4 too far uphill, by about half of its enthalpy's mean size, so a lack of growth, or etching, may be false even where they agree. This model missed our pass mark against published processes (70% of each outcome right, and temperatures within 50 K, better than guessing their median and 75% in order). So did an earlier version, whose cases guided its changes. It ran at its own doses, on flat faces, and is fitted to no case, but wasn't built blind to any. Growth counted, self-limited or not, at any temperature that the paper tried, unless one foreign solid stayed favoured. The figures are rev-vdW-DF2's. Its new cases are too few for a pass. Of 6 processes that grew the metal, it grew it in 3, but all of those are just old cases with one more dose. In 6 that grew an oxide or a nitride, it grew no metal, but nothing else either. For 7 precursors, its temperatures of decomposition were a mean 219 K from the published ones (42% of the absolute temperature; +162 K with its sign), or 120 K (23%; +40 K) if their carbon can become graphite, against 85 K for guessing their median. Many of the published ones are only upper bounds, and one is disputed. On the old cases, which are no test of the changes, it grew the metal in 19 of the 24 that did (RPBE in 4, and rev-vdW-DF2 in 2 if every adsorbate crowds every other), and wrongly in 3 of the 11 that didn't. It was off by 78 K (16%; +58 K) in 18 lowest reported temperatures of growth, against 47 K for guessing, and by 267 K (50%; +255 K) in 8 of decomposition, or 126 K (24%; +37 K) with graphite, against 86 K. Temperatures outside 50 to 650 °C count as those ends, and without graphite 9 of the 15 precursors didn't decompose below 650 °C. Most of the processes that grew the metal burn the ligands of Ru, Rh or Ir, and none confirms the model's growth from a chloride, or of a silicide or an aluminide. The model also missed our pass mark on published processes for Co, Cu, Ni, Pt, W and four nitrides, with no silicide or aluminide among them. They were listed beforehand, but the model was then changed after runs on closely related cycles, and a few weren't calculated. In rev-vdW-DF2 it grew the metal in 13 of 15 that did (7 if every adsorbate crowds every other, and 4 in RPBE), though two of those were only a Cu precursor's own decomposition. The count stayed at 13 until more of nitrogen's steps were added, which made it 14, but that came after these results had been seen, so the gain is no test. It grew the metal in just 2 of 12 more that had been set aside as poorer tests. It grew a conducting nitride in 2 of 10 that did, and only from 450 °C. Of 28 that gave an oxide, another nitride or nothing, it wrongly grew the conductor in 11 (4 with that crowding), and nothing in 14. With O₂ or O₃ as the only co-reactant, all 12 processes of Co, Cu, Ni and W really gave oxides, but it gave the metal in 7. It was off by a mean 122 K (23% of the absolute temperature; +89 K with its sign) in 11 lowest reported temperatures of growth, most of all on the nitrides, against 79 K for guessing their median. In 11 temperatures of decomposition, many only bounds and none on Cu or Ni, it was off by 264 K (51%; +264 K), or 135 K (26%; +84 K) with graphite, against 66 K. Those figures count as 650 °C the 2 that didn't grow below that, and the 7 that didn't decompose (1 with graphite)."], "members": [{"member": "Mo((CH3)3CN)2(N(CH3)2)2", "note": "None up to 923 K in RPBE. Perhaps lower in rev-vdW-DF2. Any metal from the precursor by itself grows at this compound face's rates, though it would soon cover the face, so such growth may be false. The precursor's carbon has no sink in the model's main runs, so any that stays shuts the face, and limits the growth by assumption. A lack of deposition by the precursor alone, or a window's upper end, is therefore no sign that it's stable. In the other limit, if its carbon can also become graphite with no barrier, which may be too easy, the precursor alone first goes on depositing at 250 °C in rev-vdW-DF2. Only bare C atoms and chains become graphite, so any other fragments can jam the face, and delay that by over 100 K. Near or below the simulated amounts of N*, DFT's layers rebuild the face or react, so their saturation is unsure, and a real face may go on reacting.", "rev-vdW-DF2": 323.0, "r²SCAN+rVV10": 348.0, "optB88-vdW": 348.0}, {"member": "Mo(C6H6)2", "note": "None up to 923 K in RPBE. Perhaps lower in rev-vdW-DF2, r²SCAN+rVV10 and optB88-vdW. The precursor's carbon has no sink in the model's main runs, so any that stays shuts the face, and limits the growth by assumption. A lack of deposition by the precursor alone, or a window's upper end, is therefore no sign that it's stable. In the other limit, if its carbon can also become graphite with no barrier, which may be too easy, the precursor alone first goes on depositing at 300 °C in rev-vdW-DF2. Only bare C atoms and chains become graphite, so any other fragments can jam the face, and delay that by over 100 K.", "rev-vdW-DF2": 323.0, "r²SCAN+rVV10": 323.0, "optB88-vdW": 323.0}, {"member": "Mo(CO)6", "note": "None up to 923 K in rev-vdW-DF2, r²SCAN+rVV10, optB88-vdW and RPBE. Any metal from the precursor by itself grows at this compound face's rates, though it would soon cover the face, so such growth may be false. The precursor's carbon has no sink in the model's main runs, so any that stays shuts the face, and limits the growth by assumption. A lack of deposition by the precursor alone, or a window's upper end, is therefore no sign that it's stable. In the other limit, if its carbon can also become graphite with no barrier, which may be too easy, the precursor alone still stops up to 650 °C in rev-vdW-DF2. Other residues, or fragments that don't reach bare C, can still shut the face, so that is no sign of stability either."}, {"member": "Mo(N(CH3)2)4", "note": "None up to 923 K in RPBE. Perhaps lower in rev-vdW-DF2, r²SCAN+rVV10 and optB88-vdW. Any metal from the precursor by itself grows at this compound face's rates, though it would soon cover the face, so such growth may be false. The precursor's carbon has no sink in the model's main runs, so any that stays shuts the face, and limits the growth by assumption. A lack of deposition by the precursor alone, or a window's upper end, is therefore no sign that it's stable. In the other limit, if its carbon can also become graphite with no barrier, which may be too easy, the precursor alone first goes on depositing at 100 °C in rev-vdW-DF2. Only bare C atoms and chains become graphite, so any other fragments can jam the face, and delay that by over 100 K. Near or below the simulated amounts of N*, DFT's layers rebuild the face or react, so their saturation is unsure, and a real face may go on reacting.", "rev-vdW-DF2": 323.0, "r²SCAN+rVV10": 323.0, "optB88-vdW": 323.0}, {"member": "MoH2Cp2", "note": "Perhaps lower in rev-vdW-DF2, r²SCAN+rVV10 and optB88-vdW. Any metal from the precursor by itself grows at this compound face's rates, though it would soon cover the face, so such growth may be false. The precursor's carbon has no sink in the model's main runs, so any that stays shuts the face, and limits the growth by assumption. A lack of deposition by the precursor alone, or a window's upper end, is therefore no sign that it's stable. In the other limit, if its carbon can also become graphite with no barrier, which may be too easy, the precursor alone first goes on depositing at 500 °C in rev-vdW-DF2. Only bare C atoms and chains become graphite, so any other fragments can jam the face, and delay that by over 100 K.", "rev-vdW-DF2": 323.0, "r²SCAN+rVV10": 323.0, "optB88-vdW": 323.0, "RPBE": 923.0}], "agreement": {"margin": 25.0, "all methods but RPBE": {"on_each_member's_sign": {"agree": 4, "disagree": 0}, "on_each_pair's_order": {"agree": 0, "disagree": 0, "too_close_to_tell": 6}}, "all methods": {"on_each_member's_sign": {"agree": 4, "disagree": 0}, "on_each_pair's_order": {"agree": 0, "disagree": 0, "too_close_to_tell": 6}}, "r²SCAN+rVV10 against rev-vdW-DF2": {"on_each_member's_sign": {"agree": 4, "disagree": 0}, "on_each_pair's_order": {"agree": 0, "disagree": 0, "too_close_to_tell": 6}, "mean_difference": 6.25, "mean_absolute_difference_as_percent_of_the_mean_size": 1.9, "mean_absolute_difference_in_changes_between_members_as_percent_of_their_mean_size": null}, "optB88-vdW against rev-vdW-DF2": {"on_each_member's_sign": {"agree": 4, "disagree": 0}, "on_each_pair's_order": {"agree": 0, "disagree": 0, "too_close_to_tell": 6}, "mean_difference": 6.25, "mean_absolute_difference_as_percent_of_the_mean_size": 1.9, "mean_absolute_difference_in_changes_between_members_as_percent_of_their_mean_size": null}}}, {"quantity": "the lowest temperature at which the precursor by itself goes on depositing if its carbon can also become graphite with no barrier, in K", "methods_and_checks": ["Our own mean-field simulations of thermal ALD on one face of the film, every 25 °C from 50 to 650 °C, with rate constants from plane-wave DFT: rev-vdW-DF2's structures and vibrations, and each functional's single points. Doses are 10 Pa of the precursor for 2 s and 100 Pa of each co-reactant for 10 s. optB88-vdW is close kin to rev-vdW-DF2, and RPBE has no dispersion, which can give a molecule a false barrier to landing. The model has only the film's own surface and buries free carbon only where a quantity says so, so it can miss the decomposition that ends a real window. It assumes that by-products never return, so that an uphill cycle can run, that a dose of Si or B limits itself, and that just one layer of a compound film can react in a cycle, and mixes freely. It also assumes that H and a co-reactant's own species don't crowd the precursor's, though in DFT's layers they do. Many windows rest on that, so a note gives rev-vdW-DF2's value with shared crowding where it differs. Each cycle has its own list of steps, whose choice can change a carbon-bearing precursor's growth hundreds of times, and decide whether there is any. A full layer can jam, since a step's products need their whole size in it, which can give a false lack of growth. Growth can be very sensitive to those sizes: making one residue 7% smaller cut one cycle's a hundredfold, and giving fragments that differ only in H their own sizes, in place of one, moved some onsets by over 200 K, in several functionals alike. Growth counts as the film's where it's near its composition, the precursor doesn't go on depositing with its residues, and no one foreign solid stays favoured, with over one atom a nm² of its foreign elements on the face, through all the doses (in unlimited growth, the precursor's) of the last cycle, or of most of the last ones where they swing. One usually is after some dose, so a real film may be impure. Growth doesn't count as self-limited where a longer dose of the precursor, or of a co-reactant with Al or Zn, was found to raise the deposit steeply, to several layers. All four functionals put every checked deposition from a halide, a carbonyl or RuO4 too far uphill, by about half of its enthalpy's mean size, so a lack of growth, or etching, may be false even where they agree. This model missed our pass mark against published processes (70% of each outcome right, and temperatures within 50 K, better than guessing their median and 75% in order). So did an earlier version, whose cases guided its changes. It ran at its own doses, on flat faces, and is fitted to no case, but wasn't built blind to any. Growth counted, self-limited or not, at any temperature that the paper tried, unless one foreign solid stayed favoured. The figures are rev-vdW-DF2's. Its new cases are too few for a pass. Of 6 processes that grew the metal, it grew it in 3, but all of those are just old cases with one more dose. In 6 that grew an oxide or a nitride, it grew no metal, but nothing else either. For 7 precursors, its temperatures of decomposition were a mean 219 K from the published ones (42% of the absolute temperature; +162 K with its sign), or 120 K (23%; +40 K) if their carbon can become graphite, against 85 K for guessing their median. Many of the published ones are only upper bounds, and one is disputed. On the old cases, which are no test of the changes, it grew the metal in 19 of the 24 that did (RPBE in 4, and rev-vdW-DF2 in 2 if every adsorbate crowds every other), and wrongly in 3 of the 11 that didn't. It was off by 78 K (16%; +58 K) in 18 lowest reported temperatures of growth, against 47 K for guessing, and by 267 K (50%; +255 K) in 8 of decomposition, or 126 K (24%; +37 K) with graphite, against 86 K. Temperatures outside 50 to 650 °C count as those ends, and without graphite 9 of the 15 precursors didn't decompose below 650 °C. Most of the processes that grew the metal burn the ligands of Ru, Rh or Ir, and none confirms the model's growth from a chloride, or of a silicide or an aluminide. The model also missed our pass mark on published processes for Co, Cu, Ni, Pt, W and four nitrides, with no silicide or aluminide among them. They were listed beforehand, but the model was then changed after runs on closely related cycles, and a few weren't calculated. In rev-vdW-DF2 it grew the metal in 13 of 15 that did (7 if every adsorbate crowds every other, and 4 in RPBE), though two of those were only a Cu precursor's own decomposition. The count stayed at 13 until more of nitrogen's steps were added, which made it 14, but that came after these results had been seen, so the gain is no test. It grew the metal in just 2 of 12 more that had been set aside as poorer tests. It grew a conducting nitride in 2 of 10 that did, and only from 450 °C. Of 28 that gave an oxide, another nitride or nothing, it wrongly grew the conductor in 11 (4 with that crowding), and nothing in 14. With O₂ or O₃ as the only co-reactant, all 12 processes of Co, Cu, Ni and W really gave oxides, but it gave the metal in 7. It was off by a mean 122 K (23% of the absolute temperature; +89 K with its sign) in 11 lowest reported temperatures of growth, most of all on the nitrides, against 79 K for guessing their median. In 11 temperatures of decomposition, many only bounds and none on Cu or Ni, it was off by 264 K (51%; +264 K), or 135 K (26%; +84 K) with graphite, against 66 K. Those figures count as 650 °C the 2 that didn't grow below that, and the 7 that didn't decompose (1 with graphite)."], "members": [{"member": "Mo((CH3)3CN)2(N(CH3)2)2", "note": "No temperature can be given in RPBE. Any metal from the precursor by itself grows at this compound face's rates, though it would soon cover the face, so such growth may be false. The precursor's carbon has no sink in the model's main runs, so any that stays shuts the face, and limits the growth by assumption. A lack of deposition by the precursor alone, or a window's upper end, is therefore no sign that it's stable. In the other limit, if its carbon can also become graphite with no barrier, which may be too easy, the precursor alone first goes on depositing at 250 °C in rev-vdW-DF2. Only bare C atoms and chains become graphite, so any other fragments can jam the face, and delay that by over 100 K. Near or below the simulated amounts of N*, DFT's layers rebuild the face or react, so their saturation is unsure, and a real face may go on reacting.", "rev-vdW-DF2": 523.0, "r²SCAN+rVV10": 623.0, "optB88-vdW": 573.0}, {"member": "Mo(C6H6)2", "note": "No temperature can be given in RPBE. The precursor's carbon has no sink in the model's main runs, so any that stays shuts the face, and limits the growth by assumption. A lack of deposition by the precursor alone, or a window's upper end, is therefore no sign that it's stable. In the other limit, if its carbon can also become graphite with no barrier, which may be too easy, the precursor alone first goes on depositing at 300 °C in rev-vdW-DF2. Only bare C atoms and chains become graphite, so any other fragments can jam the face, and delay that by over 100 K.", "rev-vdW-DF2": 573.0, "r²SCAN+rVV10": 598.0, "optB88-vdW": 598.0}, {"member": "Mo(CO)6", "note": "No temperature can be given in rev-vdW-DF2, r²SCAN+rVV10 and RPBE. Any metal from the precursor by itself grows at this compound face's rates, though it would soon cover the face, so such growth may be false. The precursor's carbon has no sink in the model's main runs, so any that stays shuts the face, and limits the growth by assumption. A lack of deposition by the precursor alone, or a window's upper end, is therefore no sign that it's stable. In the other limit, if its carbon can also become graphite with no barrier, which may be too easy, the precursor alone still stops up to 650 °C in rev-vdW-DF2. Other residues, or fragments that don't reach bare C, can still shut the face, so that is no sign of stability either.", "optB88-vdW": 873.0}, {"member": "Mo(N(CH3)2)4", "note": "No temperature can be given in RPBE. With shared crowding, 423 K. Any metal from the precursor by itself grows at this compound face's rates, though it would soon cover the face, so such growth may be false. The precursor's carbon has no sink in the model's main runs, so any that stays shuts the face, and limits the growth by assumption. A lack of deposition by the precursor alone, or a window's upper end, is therefore no sign that it's stable. In the other limit, if its carbon can also become graphite with no barrier, which may be too easy, the precursor alone first goes on depositing at 100 °C in rev-vdW-DF2. Only bare C atoms and chains become graphite, so any other fragments can jam the face, and delay that by over 100 K. Near or below the simulated amounts of N*, DFT's layers rebuild the face or react, so their saturation is unsure, and a real face may go on reacting.", "rev-vdW-DF2": 373.0, "r²SCAN+rVV10": 448.0, "optB88-vdW": 373.0}, {"member": "MoH2Cp2", "note": "Any metal from the precursor by itself grows at this compound face's rates, though it would soon cover the face, so such growth may be false. The precursor's carbon has no sink in the model's main runs, so any that stays shuts the face, and limits the growth by assumption. A lack of deposition by the precursor alone, or a window's upper end, is therefore no sign that it's stable. In the other limit, if its carbon can also become graphite with no barrier, which may be too easy, the precursor alone first goes on depositing at 500 °C in rev-vdW-DF2. Only bare C atoms and chains become graphite, so any other fragments can jam the face, and delay that by over 100 K.", "rev-vdW-DF2": 773.0, "r²SCAN+rVV10": 848.0, "optB88-vdW": 748.0, "RPBE": 923.0}], "agreement": {"margin": 25.0, "all methods but RPBE": {"on_each_member's_sign": {"agree": 4, "disagree": 0}, "on_each_pair's_order": {"agree": 5, "disagree": 0, "too_close_to_tell": 1}}, "all methods": {"on_each_member's_sign": {"agree": 4, "disagree": 0}, "on_each_pair's_order": {"agree": 5, "disagree": 0, "too_close_to_tell": 1}}, "rev-vdW-DF2 against optB88-vdW": {"on_each_member's_sign": {"agree": 4, "disagree": 0}, "on_each_pair's_order": {"agree": 5, "disagree": 0, "too_close_to_tell": 1}, "mean_difference": -12.5, "mean_absolute_difference_as_percent_of_the_mean_size": 4.4, "mean_absolute_difference_in_changes_between_members_as_percent_of_their_mean_size": 21.7}, "r²SCAN+rVV10 against optB88-vdW": {"on_each_member's_sign": {"agree": 4, "disagree": 0}, "on_each_pair's_order": {"agree": 5, "disagree": 0, "too_close_to_tell": 1}, "mean_difference": 56.2, "mean_absolute_difference_as_percent_of_the_mean_size": 9.8, "mean_absolute_difference_in_changes_between_members_as_percent_of_their_mean_size": 28.3}}}, {"quantity": "the width of the film's window of self-limited growth up to 400 °C, in K (25 for each temperature in it)", "methods_and_checks": ["Our own mean-field simulations of thermal ALD on one face of the film, every 25 °C from 50 to 650 °C, with rate constants from plane-wave DFT: rev-vdW-DF2's structures and vibrations, and each functional's single points. Doses are 10 Pa of the precursor for 2 s and 100 Pa of each co-reactant for 10 s. optB88-vdW is close kin to rev-vdW-DF2, and RPBE has no dispersion, which can give a molecule a false barrier to landing. The model has only the film's own surface and buries free carbon only where a quantity says so, so it can miss the decomposition that ends a real window. It assumes that by-products never return, so that an uphill cycle can run, that a dose of Si or B limits itself, and that just one layer of a compound film can react in a cycle, and mixes freely. It also assumes that H and a co-reactant's own species don't crowd the precursor's, though in DFT's layers they do. Many windows rest on that, so a note gives rev-vdW-DF2's value with shared crowding where it differs. Each cycle has its own list of steps, whose choice can change a carbon-bearing precursor's growth hundreds of times, and decide whether there is any. A full layer can jam, since a step's products need their whole size in it, which can give a false lack of growth. Growth can be very sensitive to those sizes: making one residue 7% smaller cut one cycle's a hundredfold, and giving fragments that differ only in H their own sizes, in place of one, moved some onsets by over 200 K, in several functionals alike. Growth counts as the film's where it's near its composition, the precursor doesn't go on depositing with its residues, and no one foreign solid stays favoured, with over one atom a nm² of its foreign elements on the face, through all the doses (in unlimited growth, the precursor's) of the last cycle, or of most of the last ones where they swing. One usually is after some dose, so a real film may be impure. Growth doesn't count as self-limited where a longer dose of the precursor, or of a co-reactant with Al or Zn, was found to raise the deposit steeply, to several layers. All four functionals put every checked deposition from a halide, a carbonyl or RuO4 too far uphill, by about half of its enthalpy's mean size, so a lack of growth, or etching, may be false even where they agree. This model missed our pass mark against published processes (70% of each outcome right, and temperatures within 50 K, better than guessing their median and 75% in order). So did an earlier version, whose cases guided its changes. It ran at its own doses, on flat faces, and is fitted to no case, but wasn't built blind to any. Growth counted, self-limited or not, at any temperature that the paper tried, unless one foreign solid stayed favoured. The figures are rev-vdW-DF2's. Its new cases are too few for a pass. Of 6 processes that grew the metal, it grew it in 3, but all of those are just old cases with one more dose. In 6 that grew an oxide or a nitride, it grew no metal, but nothing else either. For 7 precursors, its temperatures of decomposition were a mean 219 K from the published ones (42% of the absolute temperature; +162 K with its sign), or 120 K (23%; +40 K) if their carbon can become graphite, against 85 K for guessing their median. Many of the published ones are only upper bounds, and one is disputed. On the old cases, which are no test of the changes, it grew the metal in 19 of the 24 that did (RPBE in 4, and rev-vdW-DF2 in 2 if every adsorbate crowds every other), and wrongly in 3 of the 11 that didn't. It was off by 78 K (16%; +58 K) in 18 lowest reported temperatures of growth, against 47 K for guessing, and by 267 K (50%; +255 K) in 8 of decomposition, or 126 K (24%; +37 K) with graphite, against 86 K. Temperatures outside 50 to 650 °C count as those ends, and without graphite 9 of the 15 precursors didn't decompose below 650 °C. Most of the processes that grew the metal burn the ligands of Ru, Rh or Ir, and none confirms the model's growth from a chloride, or of a silicide or an aluminide. The model also missed our pass mark on published processes for Co, Cu, Ni, Pt, W and four nitrides, with no silicide or aluminide among them. They were listed beforehand, but the model was then changed after runs on closely related cycles, and a few weren't calculated. In rev-vdW-DF2 it grew the metal in 13 of 15 that did (7 if every adsorbate crowds every other, and 4 in RPBE), though two of those were only a Cu precursor's own decomposition. The count stayed at 13 until more of nitrogen's steps were added, which made it 14, but that came after these results had been seen, so the gain is no test. It grew the metal in just 2 of 12 more that had been set aside as poorer tests. It grew a conducting nitride in 2 of 10 that did, and only from 450 °C. Of 28 that gave an oxide, another nitride or nothing, it wrongly grew the conductor in 11 (4 with that crowding), and nothing in 14. With O₂ or O₃ as the only co-reactant, all 12 processes of Co, Cu, Ni and W really gave oxides, but it gave the metal in 7. It was off by a mean 122 K (23% of the absolute temperature; +89 K with its sign) in 11 lowest reported temperatures of growth, most of all on the nitrides, against 79 K for guessing their median. In 11 temperatures of decomposition, many only bounds and none on Cu or Ni, it was off by 264 K (51%; +264 K), or 135 K (26%; +84 K) with graphite, against 66 K. Those figures count as 650 °C the 2 that didn't grow below that, and the 7 that didn't decompose (1 with graphite)."], "members": [{"member": "Mo((CH3)3CN)2(N(CH3)2)2", "note": "Any metal from the precursor by itself grows at this compound face's rates, though it would soon cover the face, so such growth may be false. The precursor's carbon has no sink in the model's main runs, so any that stays shuts the face, and limits the growth by assumption. A lack of deposition by the precursor alone, or a window's upper end, is therefore no sign that it's stable. In the other limit, if its carbon can also become graphite with no barrier, which may be too easy, the precursor alone first goes on depositing at 250 °C in rev-vdW-DF2. Only bare C atoms and chains become graphite, so any other fragments can jam the face, and delay that by over 100 K. Near or below the simulated amounts of N*, DFT's layers rebuild the face or react, so their saturation is unsure, and a real face may go on reacting.", "rev-vdW-DF2": 0.0, "r²SCAN+rVV10": 0.0, "optB88-vdW": 0.0, "RPBE": 0.0}, {"member": "Mo(C6H6)2", "note": "The precursor's carbon has no sink in the model's main runs, so any that stays shuts the face, and limits the growth by assumption. A lack of deposition by the precursor alone, or a window's upper end, is therefore no sign that it's stable. In the other limit, if its carbon can also become graphite with no barrier, which may be too easy, the precursor alone first goes on depositing at 300 °C in rev-vdW-DF2. Only bare C atoms and chains become graphite, so any other fragments can jam the face, and delay that by over 100 K. ", "rev-vdW-DF2": 0.0, "r²SCAN+rVV10": 0.0, "optB88-vdW": 0.0, "RPBE": 0.0}, {"member": "Mo(CO)6", "note": "Any metal from the precursor by itself grows at this compound face's rates, though it would soon cover the face, so such growth may be false. The precursor's carbon has no sink in the model's main runs, so any that stays shuts the face, and limits the growth by assumption. A lack of deposition by the precursor alone, or a window's upper end, is therefore no sign that it's stable. In the other limit, if its carbon can also become graphite with no barrier, which may be too easy, the precursor alone still stops up to 650 °C in rev-vdW-DF2. Other residues, or fragments that don't reach bare C, can still shut the face, so that is no sign of stability either. ", "rev-vdW-DF2": 0.0, "r²SCAN+rVV10": 0.0, "optB88-vdW": 0.0, "RPBE": 0.0}, {"member": "Mo(N(CH3)2)4", "note": "Any metal from the precursor by itself grows at this compound face's rates, though it would soon cover the face, so such growth may be false. The precursor's carbon has no sink in the model's main runs, so any that stays shuts the face, and limits the growth by assumption. A lack of deposition by the precursor alone, or a window's upper end, is therefore no sign that it's stable. In the other limit, if its carbon can also become graphite with no barrier, which may be too easy, the precursor alone first goes on depositing at 100 °C in rev-vdW-DF2. Only bare C atoms and chains become graphite, so any other fragments can jam the face, and delay that by over 100 K. Growth counts as self-limited at 225 and 375 to 525 °C in rev-vdW-DF2; 300 and 450 to 625 °C in r²SCAN+rVV10; 150 and 275 to 450 °C in optB88-vdW, though it's unlimited at a lower temperature. Only thresholds tell the two apart, so it may still rise in step with the dose. Near or below the simulated amounts of N*, DFT's layers rebuild the face or react, so their saturation is unsure, and a real face may go on reacting.", "rev-vdW-DF2": 0.0, "r²SCAN+rVV10": 0.0, "optB88-vdW": 0.0, "RPBE": 0.0}, {"member": "Mo(PF3)6", "rev-vdW-DF2": 0.0, "r²SCAN+rVV10": 0.0, "optB88-vdW": 0.0, "RPBE": 0.0}, {"member": "MoBr4", "note": "With shared crowding, 0 K. At 250 °C rev-vdW-DF2 favours solid MoBr2 after MoBr4, by 0.14 eV an atom; and MoBr2 after SiCl4, by 0.05 eV an atom. The model keeps such atoms on top, for another dose to remove, so a real film may be less pure, or that solid. Any metal from the precursor by itself grows at this compound face's rates, though it would soon cover the face, so such growth may be false. MoBr3 leaves as fast as its vapour pressure in the model allows at 400 °C in r²SCAN+rVV10. That rate is an upper bound, and the pressure can be several powers of ten off, so any etching, onset or end of growth there is unsure. Up to 400 °C the film is etched as MoBr3 in only some functionals (400 °C in RPBE), so that may be their error. At 400 °C that gas's vapour pressure is about 1e-4 Pa in rev-vdW-DF2, 1e-5 Pa in r²SCAN+rVV10, 1e-4 Pa in optB88-vdW and 1e8 Pa in RPBE. In rev-vdW-DF2 at 200 to 300 °C a dose converts or removes nearly all of the main solid in the one layer within reach, so with a deeper reach it might go on.", "rev-vdW-DF2": 100.0, "optB88-vdW": 50.0, "RPBE": 0.0}, {"member": "MoCl4", "note": "With shared crowding, 0 K. At 150 °C rev-vdW-DF2 favours solid MoCl2 after MoCl4, by 0.07 eV an atom; and MoCl2 after SiCl4, by 0.03 eV an atom. The model keeps such atoms on top, for another dose to remove, so a real film may be less pure, or that solid. Up to 400 °C the film is etched as MoCl3 in only some functionals (350 to 400 °C in RPBE), so that may be their error. At 350 °C that gas's vapour pressure is about 1e-5 Pa in rev-vdW-DF2, 1e-5 Pa in r²SCAN+rVV10, 1e-6 Pa in optB88-vdW and 1e8 Pa in RPBE. In rev-vdW-DF2 at 150 to 200 °C a dose converts or removes nearly all of the main solid in the one layer within reach, so with a deeper reach it might go on.", "rev-vdW-DF2": 75.0, "optB88-vdW": 25.0, "RPBE": 0.0}, {"member": "MoCl5", "note": "MoCl4 leaves as fast as its vapour pressure in the model allows at 50 °C in optB88-vdW. That rate is an upper bound, and the pressure can be several powers of ten off, so any etching, onset or end of growth there is unsure. In rev-vdW-DF2 at 400 °C a dose converts or removes nearly all of the main solid in the one layer within reach, so with a deeper reach it might go on.", "rev-vdW-DF2": 0.0, "r²SCAN+rVV10": 0.0, "optB88-vdW": 0.0, "RPBE": 0.0}, {"member": "MoF5", "note": "That rate is an upper bound, and the pressure can be several powers of ten off, so any etching, onset or end of growth there is unsure. Up to 400 °C the film is etched as MoF4 in only some functionals (300 to 400 °C in RPBE), so that may be their error. Near or below the simulated amounts of F*, DFT's layers rebuild the face or react, so their saturation is unsure, and a real face may go on reacting.", "rev-vdW-DF2": 0.0, "r²SCAN+rVV10": 0.0, "optB88-vdW": 0.0, "RPBE": 0.0}, {"member": "MoF6", "note": "Near or below the simulated amounts of F*, DFT's layers rebuild the face or react, so their saturation is unsure, and a real face may go on reacting.", "rev-vdW-DF2": 0.0, "r²SCAN+rVV10": 0.0, "optB88-vdW": 0.0, "RPBE": 0.0}, {"member": "MoH2Cp2", "note": "Any metal from the precursor by itself grows at this compound face's rates, though it would soon cover the face, so such growth may be false. The precursor's carbon has no sink in the model's main runs, so any that stays shuts the face, and limits the growth by assumption. A lack of deposition by the precursor alone, or a window's upper end, is therefore no sign that it's stable. In the other limit, if its carbon can also become graphite with no barrier, which may be too easy, the precursor alone first goes on depositing at 500 °C in rev-vdW-DF2. Only bare C atoms and chains become graphite, so any other fragments can jam the face, and delay that by over 100 K. ", "rev-vdW-DF2": 0.0, "r²SCAN+rVV10": 0.0, "optB88-vdW": 0.0, "RPBE": 0.0}, {"member": "MoI4", "note": "Any metal from the precursor by itself grows at this compound face's rates, though it would soon cover the face, so such growth may be false. MoI3 leaves as fast as its vapour pressure in the model allows at 425 to 450 °C in r²SCAN+rVV10. That rate is an upper bound, and the pressure can be several powers of ten off, so any etching, onset or end of growth there is unsure. In rev-vdW-DF2 MoI4's dose is over 10,000 times its vapour pressure at 50 to 75 °C, so it would probably just condense there. The model doesn't let it, so any growth there may be false.", "rev-vdW-DF2": 0.0, "r²SCAN+rVV10": 0.0, "optB88-vdW": 0.0, "RPBE": 0.0}, {"member": "MoO2Br2", "note": "SiO leaves as fast as its vapour pressure in the model allows at 550 to 650 °C in rev-vdW-DF2; 575 to 650 °C in optB88-vdW; 425 °C in RPBE. That rate is an upper bound, and the pressure can be several powers of ten off, so any etching, onset or end of growth there is unsure. In rev-vdW-DF2 at 300 to 400 °C a dose converts or removes nearly all of the main solid in the one layer within reach, so with a deeper reach it might go on. Near or below the simulated amounts of O*, DFT's layers rebuild the face or react, so their saturation is unsure, and a real face may go on reacting.", "rev-vdW-DF2": 0.0, "r²SCAN+rVV10": 0.0, "optB88-vdW": 0.0, "RPBE": 0.0}, {"member": "MoO2Cl2", "note": "SiO leaves as fast as its vapour pressure in the model allows at 550 to 650 °C in rev-vdW-DF2; 575 to 650 °C in optB88-vdW; 425 °C in RPBE. That rate is an upper bound, and the pressure can be several powers of ten off, so any etching, onset or end of growth there is unsure. At 325 °C in optB88-vdW the cycles don't settle, but swing, and their mean is given. Such swings need the model's uniform layer, and may not be real. Up to 400 °C the film is etched as MoOCl3 in only some functionals (400 °C in optB88-vdW), so that may be their error. In rev-vdW-DF2 at 325 °C a dose converts or removes nearly all of the main solid in the one layer within reach, so with a deeper reach it might go on. Near or below the simulated amounts of O*, DFT's layers rebuild the face or react, so their saturation is unsure, and a real face may go on reacting.", "rev-vdW-DF2": 0.0, "r²SCAN+rVV10": 0.0, "optB88-vdW": 0.0, "RPBE": 0.0}, {"member": "MoOCl4", "note": "At 350 to 400 °C in r²SCAN+rVV10 the cycles don't settle, but swing, and their mean is given. Such swings need the model's uniform layer, and may not be real. In rev-vdW-DF2 at 325 to 400 °C a dose converts or removes nearly all of the main solid in the one layer within reach, so with a deeper reach it might go on. Near or below the simulated amounts of O*, DFT's layers rebuild the face or react, so their saturation is unsure, and a real face may go on reacting.", "rev-vdW-DF2": 0.0, "r²SCAN+rVV10": 0.0, "optB88-vdW": 0.0, "RPBE": 0.0}]}]}